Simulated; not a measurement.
{"formula": "Ti2O(AsO4)2·H2O", "space_group": "C2", "property": "effective masses", "method": {"name": "r²SCAN without spin–orbit coupling or phonons, as the bare bands' conductivity masses, averaged over each edge's carriers at 300 K", "program": "The DFT code and BoltzTraP2 26.3.1"}, "notes": ["A carrier's mass is the harmonic mean over directions.", "The distance to the next band is the least at one k-point, among the states within 0.1 eV of the edge.", "Coordinates of k are in the reciprocal axes of the conventional cell.", "The remaining notes are on the crystal's structure and ground state.", "In a wide-gap oxide of Ti, V, Nb, Ta, Mo or W, the gap in r²SCAN is typically 0 to 15% below the measured edge of absorption, by our tests."], "caution": "Some of these results are doubtful; see the notes after them.", "structure": {"cell": {"a": 7.695, "b": 7.154, "c": 7.534, "beta": 117.76}, "sites": [["Ti", "4c", 0.2207, 0, 0.218], ["H", "4c", 0.054, 0.2837, 0.438], ["As", "2a", 0, 0.6031, 0], ["As", "2b", 0, 0.8741, 0.5], ["O", "2a", 0, 0.0657, 0], ["O", "2b", 0, 0.3709, 0.5], ["O", "4c", 0.1107, 0.4646, 0.9037], ["O", "4c", 0.1155, 0.0166, 0.4113], ["O", "4c", 0.1663, 0.736, 0.1873], ["O", "4c", 0.1685, 0.7421, 0.6842]], "relaxed_in": "r²SCAN", "starting_structure": "a guess, made by putting other elements into another crystal's structure, and relaxing or resizing it with learned potentials"}, "values": {"electron_mass_mₑ": 8.3, "electron_masses_by_direction_mₑ": {"at 14° from c": 6.2, "at 14° from the normal to the bc plane": 8.8, "along b": 12}, "electron_density_of_states_mass_mₑ": 11, "effective_density_of_conduction_states_at_300_K_per_cm3": 9.6e+20, "conduction_bottom_at": "zone-boundary point k = (0, 1, 0)", "distance_to_the_next_conduction_band_eV": 0.01, "hole_mass_mₑ": 4.2, "hole_masses_by_direction_mₑ": {"along a": 3.2, "along b": 3.6, "normal to the ab plane": 7.8}, "hole_density_of_states_mass_mₑ": 8.8, "effective_density_of_valence_states_at_300_K_per_cm3": 6.6e+20, "valence_top_at": "zone-boundary point k = (0.5, 0.5, −0.5)", "distance_to_the_next_valence_band_eV": 0.03}, "ground_state": {"method": "r²SCAN", "program": "dft", "energy_above_hull_meV_per_atom": 0, "magnetic_order": "none"}, "notes_on_the_results": {"notes": ["HSE06 puts the conduction bottom near k = (0.73, 0, −0.09), so the electrons' masses may differ from these.", "The remaining notes are on the crystal's structure and ground state.", "The crystal's relaxation began in space group P2_1 with 32 atoms in the primitive cell, and ended within 0.03 Å of the higher symmetry of space group C2."], "on_the_method": {"known_error": "We have no test on bands as narrow as its electrons' and holes', whose masses depend strongly on the functional, and whose real carriers often hop as small polarons."}}, "run_times": {"this_property": ["r²SCAN single point with band energies, 5 runs (16 atoms, 63 k-points): from 13 s (bands at 88 k-points) to 37 s (bands at 320 k-points) on 16 vCPUs, summing to 1.8 min.", "BoltzTraP2, band interpolation and Boltzmann transport (16 atoms, 9 bands, 465 irreducible k-points): 13 s on 4 vCPUs (AMD EPYC).", "Together these used 30 vCPU-minutes."]}}